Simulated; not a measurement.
{"property": "nucleation of a metal on a surface: a small cluster, flat against heaped", "metal": "Sb", "atoms": 5, "substrate": "Ti(0001)", "series": ["Sb clusters on Ti(0001), by the number of atoms", "Clusters of 5 atoms on Ti(0001), by the metal", "Clusters of 5 Sb atoms, by the substrate"], "slab": "The slab was cut from the bulk crystal, and its lowest 32 atoms are held. Its cell has 64 atoms.", "method": "Plane-wave PAW DFT, with a dipole correction, a 3×3 k-mesh and 0.15 eV of Gaussian smearing, from which the energies are extrapolated to none. PBEsol (cutoff 420 eV) chose the structures. r²SCAN+rVV10 (450 eV) and RPBE (420 eV) relaxed those again wherever they give a value, with no wider search. Each of these has its own lattice constant, with r²SCAN+rVV10's c/a. In the DFT code each final energy had a search for lower electronic states with collinear spins, which doesn't try every magnetic order. There is no spin–orbit, zero-point or thermal term, and no vibrations were calculated. The free atom is in each method's lowest state, which needn't be the real atom's.", "search": "The learned potentials PET-MAD-S v1.6.0 and PET-OMat-S v1.0.0 (with D3) relaxed 236 random, grown and altered starts, and any that split or came within 4.3 Å of its periodic image was dropped. PBEsol at 420 eV on a 2×2 k-mesh shifted off Γ began to relax 14 of their low structures, and went on with 7, of which 2 had the full settings. A potential also chose some of the relaxations' steps, but every structure here ends on DFT's own forces (at most 0.06 eV/Å, or 0.08 in the other relaxed methods).", "definitions": "A cluster is heaped if an atom sits on top of others, or stands over 1.2 Å above one and clearly further from the slab, so an upright one counts. Any other is called flat, and can be tilted, puckered or even three-dimensional. Either may be a saddle. One under which a bond of the slab has parted counts apart, as reacted. Reactions, alloying and defects weren't searched for. But for their difference, the energies are of the lower of flat and heaped, and a positive binding is a gain.", "known_errors": "This method missed our own marks against measurements. In r²SCAN+rVV10, dimers' binding on metals had a median error of 47% (0.09 eV; always guessing the measured median gives 34%), too strong in 6 of 14, with the right sign in 10 of 11 changes over 0.1 eV. Lone atoms' binding, nearly all on metals, had a median error of 26% (0.53 eV; always guessing the measured median gives 15%), too strong in 21 of 26, with the right sign in 48 of 62 changes over 0.1 eV. Whether the flat cluster of six is the lower gave the observed wetting in 50 of 59 pairs, and wrongly said 'wets' in 9 and 'does not wet' in 0, while guessing that metals alone are wetted gets 50. No nitride, silica or passivated face was among these. A search of twice the effort from another seed, on 25 random pairs of this sort, ended over 0.1 eV lower for 8 of 129 structures and as much higher for 1 (by at most 1.2 eV, or 11% of that one's binding against free atoms). It found 6 forms that the first hadn't, and missed 3. With a denser mesh (and a metal one layer thicker) or a wider sheet, the binding per atom of 12 clusters of four against free atoms moved by at most 0.09 eV (2%). Heaped less flat moved by at most 0.11 eV (10% of its mean size), but for one case whose new search missed the lowest heap, by 2.0 eV.", "doubts": ["Some of these results are doubtful; see the notes after them."], "energies_eV": {"binding per atom, against lone adatoms": {"PBEsol": -0.03}, "binding of the last atom, against a lone adatom": {"PBEsol": -0.03}, "binding per atom, against free atoms": {"PBEsol": 4.81}, "binding against two clusters, of 3 and 2 atoms": {"PBEsol": -0.13}}, "changes_of_form": ["In r²SCAN+rVV10 the flat cluster fell apart.", "In RPBE the flat cluster fell apart."], "forms_not_found": {"heaped": "Of the heaped structures that PBEsol followed, 3 became flat."}, "structures_in_PBEsol": {"surface_cell_ang": [[11.6, 0.0], [5.8, 10.05]], "flat": {"shape": "planar", "raised_atoms": 0, "distances_between_neighbours_ang": [3.02, 3.04, 3.19, 3.27], "each_atom's_nearest_in_the_slab_ang": ["Ti 2.67, Ti 2.91, Ti 3.04", "Ti 2.74, Ti 2.87, Ti 2.96", "Ti 2.65, Ti 2.91, Ti 3.04", "Ti 2.75, Ti 2.79, Ti 3.16, Ti 3.16", "Ti 2.78, Ti 2.80, Ti 3.00"], "heights_over_the_clean_slab's_highest_atom_but_H_ang": [2.09, 2.13, 2.2, 2.29, 2.28], "largest_move_of_a_slab_atom_but_H_ang": 0.38, "atoms'_Hirshfeld_moments_muB": [0.0, 0.0, 0.0, 0.0, 0.0], "moment_of_the_cell_muB": 10.8, "work_function_eV": 4.68, "binding_within_the_cluster_lifted_off_and_frozen_eV": 6.5, "binding_of_that_frozen_cluster_to_the_slab_eV": 17.53, "distance_to_its_periodic_image_ang": 4.7, "atoms_from_its_middle_ang": ["Sb -4.26 1.06 -0.11", "Sb 0.70 -2.67 -0.06", "Sb 2.28 2.56 0.00", "Sb -1.62 -0.37 0.09", "Sb 2.89 -0.57 0.08"], "nearest_slab_atoms_ang": ["Ti 1.87 3.50 -2.45", "Ti -5.42 1.06 -2.52", "Ti 0.42 -4.21 -2.32", "Ti -1.00 -1.67 -2.26", "Ti 3.31 0.96 -2.20", "Ti -2.30 0.98 -2.25", "Ti 2.00 -1.58 -2.38", "Ti 4.85 -1.41 -2.02", "Ti 0.55 0.88 -1.84", "Ti -3.91 3.34 -2.08", "Ti -3.79 -1.34 -1.98", "Ti 4.70 3.41 -1.99"]}}, "lone_adatom": {"binding_against_the_free_atom_eV": {"PBEsol": 4.84, "r²SCAN+rVV10": 4.54, "RPBE": 3.95}, "in_PBEsol": {"each_atom's_nearest_in_the_slab_ang": ["Ti 2.71, Ti 2.72, Ti 2.93, Ti 3.04"], "heights_over_the_clean_slab's_highest_atom_but_H_ang": [1.98], "largest_move_of_a_slab_atom_but_H_ang": 0.28, "atoms'_Hirshfeld_moments_muB": [0.0], "moment_of_the_cell_muB": 14.9, "work_function_eV": 4.55}}, "free_atom's_unpaired_electrons": {"PBEsol": 3.0, "r²SCAN+rVV10": 3.0, "RPBE": 3.0}, "clean_slab_in_PBEsol": {"work_function_eV": 4.47}, "other_runs": "Those of the lone adatom, the clean slab and the other references are in this pair's record of two atoms, and each smaller cluster's in its own.", "notes_on_the_results": {"doubts": ["The program questioned the state or energy of the lone adatom in PBEsol (unconfirmed_state), the flat cluster of 4 in PBEsol (unconfirmed_state), the heaped cluster of 4 in PBEsol (unconfirmed_state), the flat cluster in PBEsol (unconfirmed_state) and the clean slab in PBEsol (unconfirmed_state).", "The clean slab is magnetic in PBEsol, r²SCAN+rVV10 and RPBE, which may be an artefact, and the energies there include whatever of that magnetism the metal quenches."]}, "run_times": ["search for a cluster's structures on the learned potential PET-MAD-S v1.6.0 (69 atoms): 1,027 s on 8 vCPUs (AMD EPYC).", "search for a cluster's structures on the learned potential PET-OMat-S v1.0.0 (69 atoms): 356 s on 8 vCPUs (Intel Xeon).", "PBEsol points of a first look at a cluster (first steps chosen on PET-MAD-S v1.6.0, corrected to them), in the DFT code, 4 runs (69 atoms): 269 to 431 s each on 8 vCPUs (AMD EPYC 9755, Intel Xeon).", "PBEsol points of a first look at a cluster (first steps chosen on PET-OMat-S v1.0.0, corrected to them), in the DFT code, 10 runs (69 atoms): 306 to 662 s each on 8 vCPUs (AMD EPYC 9755, Intel Xeon).", "PBEsol points that relax a cluster (first steps chosen on PET-OMat-S v1.0.0, corrected to them), in the DFT code, 3 runs (69 atoms): 427 to 2,843 s each on 8 vCPUs (AMD EPYC, AMD EPYC 9755, Intel Xeon).", "PBEsol points that relax a cluster (first steps chosen on PET-MAD-S v1.6.0, corrected to them), in the DFT code, 2 runs (69 atoms): 426 to 1,270 s each on 8 vCPUs (AMD EPYC 9755).", "PBEsol points that relax a cluster, with the search for lower states (first steps chosen on PET-OMat-S v1.0.0, corrected to them), in the DFT code, 2 runs (69 atoms): 1,896 to 3,886 s each on 16 vCPUs (AMD EPYC 9755, Intel Xeon 6975P-C).", "r²SCAN+rVV10 points that relax a cluster, with the search for lower states (first steps chosen on PET-OMat-S v1.0.0, corrected to them), in the DFT code (69 atoms): 2,240 s on 16 vCPUs (Intel Xeon).", "RPBE points that relax a cluster, with the search for lower states (first steps chosen on PET-OMat-S v1.0.0, corrected to them), in the DFT code (69 atoms): 952 s on 16 vCPUs (Intel Xeon).", "PBEsol single points of a cluster lifted off its slab, with the search for lower states, in the DFT code (5 atoms): 71 s on 8 vCPUs (Intel Xeon)."]}